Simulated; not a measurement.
{"material": "P-4m2 AlGaAs₂(100) [zincblende (110)] on F-43m SiGe(110)", "family": "junctions of semiconductors and insulators", "design": {"substrate": "SiGe", "film": "AlGaAs2", "fit": 1}, "method": "One abrupt interface between two stoichiometric slabs in vacuum, at 0 K, with the film strained to the substrate. Indices are on the axes of each space group's standard setting. Each crystal was relaxed beforehand in r²SCAN+rVV10 in VASP. The learned potential PET-MAD ranked its faces and endings, and with D3 chose the arrangement, and but for magnetic metals and some other magnets set the film's thinning and inner displacements and each slab's far face, which DFT holds as they are. r²SCAN+rVV10 in our DFT code (PAW, 480 eV, dipole correction) relaxed up to 6 Å on each side of the interface, and the same atoms of each slab alone, for up to three pairs of endings. The values are those of the pair with the highest work of separation less the cost of its two cuts, which is the potential's less what the bare slabs gain in DFT. Band edges are those of the unstrained bulk crystals in HSE06, plus any spin–orbit shift from r²SCAN in VASP, lined up by the atoms' potentials in each slab's middle, and followed to the interface along any field there.", "check_against_measurements": {"summary": "The valence offsets were compared with published measurements on 103 pairs, whatever face was measured, and the conduction offsets on 40, many of them derived from measured gaps. They were 0.91 and 0.93 eV off (root mean square). Half of the valence offsets were within 0.38 eV, but 19 missed by over 1 eV, and the worst by 3.9 eV. Sorted afterwards, those with a face that is said to be made neutral by a partly filled plane, or with a warning of a field, did no better than predicting no change, and those with a gap of over 6 eV were about 1.2 eV off. The work and the dipole are unchecked. About a fifth of the library was added after this comparison: most of its magnets, ordered alloys and semimetals, every crystal of over 24 atoms, and those with Pr, Nd or a noble gas.", "properties": {"valence offset": {"bar": "missed, with a mean error in a change of 0.92 eV, against a bar of 0.35 and 1.76 for predicting no change", "least_change_taken_as_resolved": "0.95 eV"}, "conduction offset": {"bar": "missed, with a mean error in a change of 0.70 eV, against a bar of 0.35 and 1.42 for predicting no change", "least_change_taken_as_resolved": "0.95 eV"}}}, "known_limit": "Our DFT code often warns that a k-mesh, which is shifted off Γ, lacks the crystal's symmetry. For 107 bulk crystals with that warning, the HSE06 gaps were within 0.1 eV of VASP's. Its effect on the slabs is untested.", "warnings": ["Under this face, AlGaAs₂'s ordered cell has planes with unlike shares of Ga and Al, where a random alloy's are alike. So its bare levels and the values belong to this ordering and ending, and needn't be the alloy's.", "AlGaAs₂ is a small ordered cell, which stands for a crystal whose mixed atoms are usually disordered. Its gap and band edges may differ from a random one's by a few tenths of an eV.", "Nothing tests how far the two crystals would react in time, or whether this interface could be grown. Other faces, endings or oxygen contents can give very different values."], "caution": "Some of these results are doubtful; see the notes after them.", "substrate": {"formula": "SiGe", "space_group": "F-43m", "lattice_lengths_A": [5.53, 5.53, 5.53], "face": "(110)", "cells_in_the_ending": 1, "outer_planes_before_relaxing": "SiGe, SiGe at 2.0 Å", "on_the_relaxed_bare_face": "each element's outermost atom lies at a depth of 0.0 Å for Ge and 0.8 Å for Si", "hse06_gap_eV": 1.01, "r2scan_rvv10_gap_without_spin_orbit_coupling_eV": 0.72, "spin_orbit_coupling_included": true, "bare_ionisation_energy_eV": 5.11, "bare_electron_affinity_eV": 4.1}, "film": {"formula": "AlGaAs2", "space_group": "P-4m2", "lattice_lengths_A": [3.996, 3.996, 5.672], "face": "(100)", "cells_in_the_ending": 1, "outer_planes_before_relaxing": "AlAs, GaAs at 2.0 Å", "on_the_relaxed_bare_face": "each element's outermost atom lies at a depth of 0.0 Å for As, 0.7 Å for Al and 2.2 Å for Ga", "note": "The lattice lengths are the unstrained crystal's, and the bare levels the strained film's.", "hse06_gap_eV": 1.75, "r2scan_rvv10_gap_without_spin_orbit_coupling_eV": 1.46, "spin_orbit_coupling_included": true, "bare_ionisation_energy_eV": 5.32, "bare_electron_affinity_eV": 3.57}, "fit": "1 cell of AlGaAs₂(100) on 1 of SiGe(110), with [010] along [1-10], in 21.6 Å² and 50 atoms; the film is strained by −2.1% and −2.5% in the plane and +1.6% along its normal", "values": {"valence_offset_eV": -0.66, "conduction_offset_eV": 0.08, "work_of_separation_J_per_m2": 2.4, "shortest_distance_across_A": 2.38, "interface_dipole_eV": -0.45, "alignment": "between types I and II, as the two conduction edges are nearly level"}, "standard_errors": {"work_of_separation_J_per_m2": 0.03, "valence_offset_eV": 0.06, "conduction_offset_eV": 0.06, "interface_dipole_eV": 0.12, "shortest_distance_across_A": 0.01}, "definitions": {"valence_offset_eV": "The film's valence edge less the substrate's.", "conduction_offset_eV": "The film's conduction edge less the substrate's.", "work_of_separation_J_per_m2": "The energy to part the interface into two relaxed slabs, with the film still strained.", "shortest_distance_across_A": "The shortest distance between an atom of the substrate and one of the film.", "interface_dipole_eV": "How far joining raises the film's levels against the substrate's, from where a common vacuum level puts them.", "standard_errors": "Rough allowances for tied endings, a field in a slab, charge in r²SCAN's bands or a semimetal's gap on the k-mesh. They aren't statistical, and leave out the method's own error."}, "search": ["the learned potential PET-MAD, with D3's dispersion, relaxed 32 placings of 2 pairs of endings, and has a work of separation of 2.43 J/m² for this one", "SiGe ends, before relaxing and in one cell of its face, in SiGe, SiGe at 2.0 Å", "AlGaAs₂ ends, before relaxing and in one cell of its face, in AlAs, GaAs at 2.0 Å", "AlGaAs₂'s indices are on its ordered cell's axes, and its (100) is the (110) face of its parent zincblende", "the far face of SiGe, away from the interface, is capped with hydrogen, which the count of atoms includes"], "other_endings": ["in the same DFT with AlGaAs₂ ending in GaAs, AlAs at 2.0 Å, which ranks 0.06 J/m² behind: valence offset −0.55 eV, conduction offset +0.19 eV, dipole −0.21 eV and work of separation 2.34 J/m², with a bare ionisation energy of 5.45 eV for AlGaAs₂ and As–Si nearest across (its joined cell's furthest atom, of Ga, moved 0.10 Å; less sure, for states deep in a bare slab's gap)", "another pair of endings ties with the first, in this ranking or in the potential's alone, so its values could have come first"], "bonding": "shortest distance across 2.38 Å (As–Si, the film's atom first); contacts within 1.17 times their covalent radii and 0.7 Å of both atoms' shortest: As–Si 4.6 per nm² at 2.38 Å, Al–Ge 4.6 per nm² at 2.45 Å", "structure": {"cell_A": [[3.911, 0.0, 0.0], [0.0, 5.53, 0.0], [0.0, 0.0, 60.48]], "symbols": "Ge Si Ge Si Ge Si Ge Si Ge Si Ge Si Ge Si Ge Si Ge Si Ge Si Ge Si Ge Si H H Ga As Al As Ga As Al As Ga As Al As Ga As Al As Ga As Al As Ga As Al As", "substrate_atoms": 26, "positions_from_the_learned_potential_A": [[1.96, 2.75, 7.85], [0.01, 1.4, 7.84], [0.01, 0.0, 9.77], [1.96, 4.15, 9.77], [1.96, 2.77, 11.73], [0.0, 1.38, 11.72], [0.0, 0.0, 13.68], [1.96, 4.15, 13.68], [1.96, 2.77, 15.64], [0.0, 1.38, 15.64], [0.0, 5.53, 17.59], [1.96, 4.15, 17.59], [1.96, 2.77, 19.55], [0.0, 1.38, 19.55], [0.0, 0.0, 21.5], [1.96, 4.15, 21.5], [1.96, 2.77, 23.46], [0.0, 1.38, 23.46], [3.91, 5.53, 25.41], [1.95, 4.14, 25.42], [1.95, 2.76, 27.38], [3.9, 1.37, 27.36], [3.91, 0.04, 29.33], [1.95, 4.21, 29.3], [1.96, 3.64, 6.6], [0.01, 0.52, 6.63], [1.95, 4.77, 53.16], [3.9, 0.41, 53.88], [3.91, 1.56, 51.7], [1.95, 2.98, 51.55], [1.95, 4.36, 49.54], [3.91, 0.26, 49.59], [3.9, 1.58, 47.54], [1.95, 2.98, 47.54], [1.95, 4.34, 45.51], [3.9, 0.24, 45.51], [3.9, 1.58, 43.48], [1.95, 2.98, 43.48], [1.95, 4.34, 41.45], [3.9, 0.24, 41.45], [3.9, 1.58, 39.42], [1.95, 2.98, 39.42], [1.95, 4.34, 37.39], [3.9, 0.24, 37.39], [3.9, 1.58, 35.38], [1.95, 2.98, 35.36], [1.95, 4.36, 33.34], [3.91, 0.24, 33.35], [3.9, 1.52, 31.3], [1.95, 2.96, 31.31]], "relaxed_positions_A": [[1.96, 2.75, 7.85], [0.01, 1.4, 7.84], [0.01, 0.0, 9.77], [1.96, 4.15, 9.77], [1.96, 2.77, 11.73], [0.0, 1.38, 11.72], [0.0, 0.0, 13.68], [1.96, 4.15, 13.68], [1.96, 2.77, 15.64], [0.0, 1.38, 15.64], [0.0, 5.53, 17.59], [1.96, 4.15, 17.59], [1.96, 2.77, 19.55], [0.0, 1.38, 19.55], [0.0, 0.0, 21.5], [1.96, 4.15, 21.5], [1.96, 2.77, 23.46], [0.0, 1.38, 23.46], [3.91, 5.53, 25.41], [1.95, 4.15, 25.42], [1.95, 2.76, 27.38], [3.91, 1.38, 27.36], [3.91, 0.04, 29.33], [1.95, 4.21, 29.29], [1.96, 3.64, 6.6], [0.01, 0.52, 6.63], [1.95, 4.77, 53.18], [3.91, 0.41, 53.9], [3.91, 1.56, 51.73], [1.96, 2.98, 51.58], [1.95, 4.36, 49.56], [3.91, 0.26, 49.62], [3.91, 1.57, 47.56], [1.95, 2.98, 47.56], [1.95, 4.34, 45.53], [3.91, 0.23, 45.53], [3.91, 1.57, 43.5], [1.95, 2.98, 43.5], [1.95, 4.34, 41.48], [3.91, 0.23, 41.48], [3.91, 1.57, 39.45], [1.95, 2.98, 39.45], [1.95, 4.34, 37.42], [3.91, 0.23, 37.42], [3.91, 1.58, 35.39], [1.95, 2.99, 35.38], [1.95, 4.35, 33.35], [3.91, 0.23, 33.37], [3.91, 1.51, 31.3], [1.95, 2.96, 31.32]], "largest_force_eV_per_A": 0.01}, "notes_on_the_results": {"warnings": ["Alone, the slab of SiGe has states deep in its gap, as a face that isn't fully reconstructed does. Its bare levels, the dipole and the work may therefore be far from a real surface's, and so may the line-up where the crystals hardly bond."]}, "run_times": ["structure search with the learned potential PET-MAD and D3 (50 atoms): 117 s on 16 vCPUs (AMD EPYC).", "r²SCAN+rVV10 potentials and edges of a bulk crystal in our DFT code, 2 runs (2 to 4 atoms): 3 to 7 s each on 16 vCPUs (AMD EPYC, Intel Xeon).", "HSE06 band edges of a bulk crystal in our DFT code, 2 runs (2 to 4 atoms): 4 to 9 s each on 16 vCPUs (AMD EPYC).", "r²SCAN+rVV10 relaxation of a slab in our DFT code, 5 runs (24 to 50 atoms): 37 to 67 s each on 16 vCPUs (AMD EPYC).", "r²SCAN+rVV10 single point of a slab in our DFT code, 5 runs (24 to 50 atoms): 17 to 83 s each on 16 vCPUs (AMD EPYC, Intel Xeon)."]}